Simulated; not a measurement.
{"formula": "Cs4PaO2(CO3)3", "space_group": "C2/c", "property": "orbital make-up of the electronic states", "method": {"name": "r²SCAN, with Löwdin's projections of the states", "program": "our DFT code", "known_error": "In our tests on 61 crystals, our DFT code and VASP agreed within 0.05 eV on a centre and 1 point on a share nine times in ten, but another choice of orbitals often changes a share by 10 to 60% of itself, and typically moves a centre by 0.1 eV, or by 0.3 for an early metal's d and 0.7 for a metal's p."}, "notes": ["Our DFT code projects the states on free atoms' orbitals, made orthogonal by Löwdin's method, and our own script averages over energy, so counts and shares are approximate.", "A shell's centre is the mean energy of the middle 80% of its filled states, over all its element's atoms, and its marks are the means around their 10% and 90% points. Its count includes its share of the bonds, so a formally empty shell has one too.", "What a shell has below the lowest energy that is counted, as in the 2s bands of N, O and F, is left out, so its count can be short.", "Energies are from the valence-band top, and states are counted down to −12 eV, or −17 for Cs 5p. A shell may have gaps between its marks, so its centre is a mean and needn't be a level. Weight in a distant band can pull a mark far out, and the centre too.", "In reality the 5f states of Pa are much changed by spin–orbit coupling and by correlation, which are left out, so their figures are only a rough guide.", "The shares of the highest filled and the lowest empty state are means over any states that are degenerate with them. Those within 0.3 eV can differ, since a flatter band nearby can outweigh that state.", "The rest of the states lies in shells that aren't named, such as most elements' outer s, or in no orbital, as between the atoms. Most metals' empty p shells aren't projected on, so their neighbours' counts and shares take in part of that weight.", "The empty d shell of Cs isn't projected on, so the other atoms' shares take in part of that weight.", "The d shell of Pa is wide enough to take in part of the neighbours' states, so its weight in the filled states can be too high.", "These states are calculated without spin–orbit coupling, which would split Cs 5p.", "The remaining notes are on the crystal's structure and ground state.", "Few compounds of Pa have been made, so a missing competing phase is likelier than usual.", "The ground state's two gaps alone don't show whether spin–orbit coupling has inverted the bands.", "By the formula's charges, its anions' p bands have holes, which r²SCAN tends to spread too far. A real crystal would probably trap those, on single anions or between two, and so have a wider gap.", "r²SCAN can choose the wrong magnetic order, or give one to a crystal that really has none."], "caution": "The crystal's structure or ground state is in some doubt; see the notes after the results.", "structure": {"cell": {"a": 11.601, "b": 9.648, "c": 13.065, "beta": 93.9}, "sites": [["Cs", "8f", 0.1084, 0.1732, 0.041], ["Cs", "8f", 0.1857, 0.3319, 0.3469], ["Pa", "4e", 0, 0.6866, 0.25], ["C", "4e", 0, 0.9871, 0.25], ["C", "8f", 0.1161, 0.4614, 0.5938], ["O", "4e", 0, 0.1173, 0.25], ["O", "8f", 0.0375, 0.086, 0.6749], ["O", "8f", 0.0627, 0.4719, 0.1631], ["O", "8f", 0.0885, 0.3301, 0.5844], ["O", "8f", 0.1498, 0.315, 0.8198], ["O", "8f", 0.1908, 0.484, 0.0418]], "relaxed_in": "r²SCAN", "starting_structure": "a guess, made by putting other elements into another crystal's structure, and relaxing or resizing it with learned potentials"}, "values": {"filled_shells": {"Cs 5p": {"electrons_per_atom": 5.9, "centre_eV": -6.26, "lower_mark_eV": -6.9, "upper_mark_eV": -5.2}, "Pa 6d": {"electrons_per_atom": 1.7, "centre_eV": -3.3, "lower_mark_eV": -6.4, "upper_mark_eV": -1.2}, "Pa 5f": {"electrons_per_atom": 1.6, "centre_eV": -1.62, "lower_mark_eV": -3.9, "upper_mark_eV": -0.3}, "C 2p": {"electrons_per_atom": 1.4, "centre_eV": -5.31, "lower_mark_eV": -6.4, "upper_mark_eV": -4.8}, "O 2p": {"electrons_per_atom": 4.7, "centre_eV": -2.45, "lower_mark_eV": -6.3, "upper_mark_eV": -0.5}}, "shares_within_0.3_eV_of_the_valence_band_top_percent": {"O 2p": 92, "Pa 5f": 3, "Pa 6d": 2, "the rest": 3}, "shares_within_0.3_eV_of_the_conduction_band_bottom_percent": {"O 2p": 62, "Pa 5f": 26, "the rest": 11}, "shares_of_the_highest_filled_state_percent": {"O 2p": 94, "Pa 6d": 2, "the rest": 4}, "shares_of_the_lowest_empty_state_percent": {"O 2p": 67, "Pa 5f": 23, "the rest": 10}, "other_spins_edge_below_the_valence_band_top_eV": 0.11, "other_spins_edge_above_the_conduction_band_bottom_eV": 3.61, "top_and_bottom_have_opposite_spins": false}, "ground_state": {"method": "r²SCAN", "program": "our DFT code", "energy_above_hull_meV_per_atom": 0, "magnetic_order": "ferromagnetic", "kind_of_order_is_decided_in_this_method": false}, "notes_on_the_results": {"notes": ["The highest energy at which Cs 5p holds most of the states is −5.81 eV, with no empty range between that and the next filled states.", "The remaining notes are on the crystal's structure and ground state.", "The magnetic order is undecided, since the lowest states are too close to rank with confidence. The spins lie 7.5 Å or more apart and hardly couple, so they would be paramagnetic at all but the lowest temperatures."]}, "run_times": {"this_property": ["Our DFT code, r²SCAN single point with density of states (38 atoms, 48 k-points, 320-point k-mesh for the density of states, spin-polarised): 9.3 min on 16 vCPUs (Intel Xeon)."]}}